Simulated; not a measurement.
{"formula": "Fr2AgInBr6", "space_group": "Fm-3m", "property": "Bader charges", "method": {"name": "r²SCAN+rVV10, with Bader's analysis of the density", "program": "our DFT code", "known_error": "In our tests on over 100 crystals, our DFT code's and VASP's mean charges of an element differed by 0.01 e in the median, and by about 0.3 e at most, in perchlorates, where our DFT code's match a calculation with all the electrons."}, "notes": ["A Bader charge is not an oxidation state: in a salt it's usually smaller, and in an alloy it also counts how the atoms share the space.", "Our own script averages the atoms' charges, and gives any maximum of the density on a bond between two like atoms of a non-metal or metalloid to those atoms.", "The values leave out spin–orbit coupling.", "The remaining notes are on the crystal's structure and ground state.", "Nearly all the compounds of Fr from which the hull is built are copies of like elements' compounds, so a missing competing phase is likelier than usual.", "r²SCAN+rVV10 puts Cu's and Ag's filled d levels too high, so such a compound's gap is typically 1 to 2 eV too narrow, and can close."], "structure": {"cell": {"a": 11.006}, "sites": [["Fr", "8c", 0.25, 0.25, 0.25], ["Ag", "4a", 0, 0, 0], ["In", "4b", 0.5, 0.5, 0.5], ["Br", "24e", 0.2554, 0, 0]], "relaxed_in": "r²SCAN+rVV10", "starting_structure": "a guess, made by putting other elements into another crystal's structure, with its cell estimated from like compounds, by learned potentials and a fit to DFT's volumes"}, "values": {"mean_charges_e": {"Fr": 0.87, "Ag": 0.58, "In": 1.5, "Br": -0.64}, "mean_basin_volumes_Å3": {"Fr": 42.0, "Ag": 19.1, "In": 15.3, "Br": 35.8}}, "ground_state": {"method": "r²SCAN+rVV10", "program": "our DFT code", "energy_above_hull_meV_per_atom": 0, "magnetic_order": "none"}, "run_times": {"this_property": ["Our DFT code, r²SCAN+rVV10 single point with Bader charges (10 atoms, 5×5×5 k-mesh): 34 s on 4 vCPUs (Intel Xeon)."]}}